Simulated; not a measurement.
{"subject": "a clean grain boundary", "material": "ZrN (rock salt)", "boundary": "Σ83 (119)[1-10] symmetric tilt boundary", "method": "Plane-wave PAW DFT in our DFT code, at 0 K, without vibrations or spin–orbit coupling. The cell is a periodic bicrystal of 100 atoms, with two equivalent boundaries about 14 Å apart. r²SCAN relaxed its atoms (to 0.01 eV/Å, from a shaken start in place of the program's test for saddles) and its third vector, with the other two held at r²SCAN's bulk lattice. The boundary's energy is the bicrystal's excess over the perfect crystal, on the same k-points in the plane. The work of separation is the energy to part one boundary into two faces in the same repeat, so it has no plastic work and no larger reconstruction. The faces are as the cut leaves them, and may keep part of the boundary. r²SCAN relaxed the faces on a coarser mesh, and their energy is on the bicrystal's. The values in PBEsol and RPBE are single points on r²SCAN's structures, scaled evenly to each method's own bulk volume. The bicrystal's mesh has 78 k-points, a Gaussian smearing of 0.15 eV is extrapolated to none, and the smooth cutoff's middle is 510 eV in r²SCAN, 480 eV in PBEsol and 480 eV in RPBE. The search for lower electronic states was on for these energies.", "search": "Potentials only proposed the structures. 4,031 trials, many with annealing, varied the grains' slide and the boundary's number of atoms, in repeats of up to 2 coincidence cells, at the crystal's own composition. Most ran on the learned potential NEP89, and the learned potential PET-MAD ranked the best. The first two searches, which were independent, did not end on the same energy. r²SCAN relaxed 6 candidates, and this is the lowest that ended soundly, or the simplest within 0.003 J/m² plus 0.7% of it. The cut is the weakest that the potential found among 70 flat and wavy ones.", "lab_check": "Our energies of conducting compounds' boundaries have no lab check, as we found no usable measurement.", "our_tests": "These are of samples from all our crystals. Of 62 boundaries searched again, about three times as long and from other seeds, 4 fell by 3 to 5% in energy and no other by over 1%. In 30, grains 1.7 times as thick changed the energy by 1.3% on average (at most 6.5%), and the excess volume by 0.03 Å (10% of its mean). Relaxing 13 again, with no symmetry and the program's own tolerances and test for saddles, left 12 within 0.5%, while one grain of the other transformed. On six, VASP's r²SCAN was within 3% of our DFT code's in the work of separation, and in the energy within 4%, or 0.003 J/m² for a twin of 0.02.", "doubts": ["Its work of separation is an upper bound, as a larger repeat or a further search may find a weaker cut."], "geometry": {"relation": "The upper grain is the lower one turned by 180° about the boundary's normal.", "disorientation_deg": 17.9, "lower_grain's_directions": {"x": "[1-10]", "y": "[99-2]"}, "r²SCAN_lattice_constants_A": [4.586, 4.586, 4.586], "in_series": ["symmetric tilt about [1-10], at 17.9° (the tilt angle, which is 0° on (001))"]}, "boundary_energy_J_m2": {"r²SCAN": 2.17, "PBEsol": 2.349, "RPBE": 1.847}, "work_of_separation_J_m2": {"r²SCAN": 1.56, "PBEsol": 1.63, "RPBE": 1.08}, "agreement": "The methods agree on the sign of the boundary's energy, and span 23% of r²SCAN's value. The methods agree on the sign of the work of separation, and span 35% of r²SCAN's value.", "r²SCAN_plain_faces": {"about": "r²SCAN relaxed the perfect crystal's slab, 14 Å thick or more and in its smallest repeat, at the flat cut on this plane that the potential found weakest. Where the grains' planes differ, it's the mean of their two slabs. The work to those faces is the work of that cleaving less the boundary's energy.", "work_of_cleaving_the_perfect_crystal_J_m2": 3.65, "work_of_separation_to_those_faces_J_m2": 1.48}, "r²SCAN_form": {"about": "A bond joins unlike atoms within 2.87 Å, so any between like atoms go uncounted. An atom is disturbed if its nearest shells, of twelve or more atoms, lie, as a root mean square, over a tenth of the shortest bond from their places in either grain. A hole's radius is the distance from its middle to the nearest nucleus. Counts are for one boundary.", "excess_volume_A3_per_A2": 1.06, "repeat_in_coincidence_cells": 1, "repeat's_area_A2": 47.9, "the_boundary's_plane_is": "no mirror or glide plane", "disturbed_atoms_per_nm2": 41.8, "net_bonds_missing_per_nm2": 12.5, "bonds_cut_in_separation_per_nm2": 10.4, "shortest_distances_A": {"bicrystal": {"N–N": 2.97, "N–Zr": 2.02, "Zr–Zr": 3.11}, "bulk": {"N–N": 3.24, "N–Zr": 2.29, "Zr–Zr": 3.24}}, "roomiest_hole's_radius_A": {"bicrystal": 3.55, "bulk": 1.99}}, "r²SCAN_sites": {"about": "The 12 most disturbed of the boundary's unlike sites, and then the bulk's.", "columns": ["element", "height_over_the_boundary_A", "in_each_repeat", "bonds", "shortest_bond_A", "mean_bond_A", "voronoi_volume_A3", "bader_charge_e"], "rows": [["N", 0.55, 1, 4, 2.02, 2.11, 15.3, -1.76], ["Zr", -1.45, 1, 4, 2.02, 2.19, 18.1, 1.57], ["Zr", -2.75, 1, 5, 2.19, 2.26, 16.0, 1.98], ["Zr", 2.02, 1, 5, 2.18, 2.26, 17.4, 2.03], ["N", -2.95, 1, 5, 2.25, 2.27, 18.6, -1.92], ["N", 1.53, 1, 5, 2.28, 2.3, 18.6, -1.92], ["Zr", 1.32, 1, 5, 2.2, 2.28, 14.9, 2.02], ["N", -2.23, 1, 5, 2.27, 2.31, 16.2, -1.93], ["N", 2.3, 1, 5, 2.25, 2.26, 15.9, -1.88], ["Zr", -3.3, 1, 5, 2.25, 2.3, 15.8, 1.57], ["Zr", 2.52, 1, 6, 2.06, 2.26, 11.6, 2.14], ["N", -3.66, 1, 6, 2.17, 2.29, 12.0, -1.97], ["Zr", "bulk", null, 6, 2.29, 2.29, 12.1, 1.98], ["N", "bulk", null, 6, 2.29, 2.29, 12.1, -1.98]]}, "r²SCAN_other_forms": [{"repeat_in_coincidence_cells": 1, "boundary_energy_J_m2": 2.209, "excess_volume_A3_per_A2": 0.89}, {"repeat_in_coincidence_cells": 1, "boundary_energy_J_m2": 2.213, "excess_volume_A3_per_A2": 1.19}], "r²SCAN_structure": {"about": "The relaxed bicrystal, in Cartesian Å. One boundary lies at z = 13.64, and the other at about 0.", "cell": [[3.243, 0.0, 0.0], [1.621, 14.771, 0.0], [0.0, 0.0, 27.28]], "atoms": ["N 2.43 5.24 0.55", "N 2.43 8.32 0.62", "Zr 0.81 6.70 0.62", "Zr 4.05 9.96 0.67", "N 2.43 11.59 0.81", "Zr 4.05 13.16 1.32", "N 2.43 14.76 1.53", "Zr 2.43 1.53 2.02", "N 0.81 3.09 2.30", "Zr 2.43 4.64 2.52", "N 0.81 6.32 2.79", "Zr 2.43 8.00 2.94", "N 4.05 9.60 3.00", "Zr 2.43 11.16 3.26", "N 4.05 12.78 3.49", "Zr 2.43 14.35 3.86", "N 2.43 1.18 4.17", "Zr 0.81 2.76 4.56", "N 2.43 4.36 4.81", "Zr 0.81 5.99 4.99", "N 2.43 7.59 5.18", "Zr 4.05 9.20 5.32", "N 2.43 10.82 5.54", "Zr 4.05 12.43 5.78", "N 2.43 14.01 6.13", "Zr 2.43 0.83 6.46", "N 0.81 2.42 6.81", "Zr 2.43 4.02 7.06", "N 0.81 5.62 7.28", "Zr 2.43 7.23 7.43", "N 4.05 8.87 7.58", "Zr 2.43 10.48 7.83", "N 4.05 12.06 8.06", "Zr 2.43 13.66 8.38", "N 2.43 0.49 8.74", "Zr 0.81 2.09 9.06", "N 2.43 3.65 9.40", "Zr 0.81 5.25 9.58", "N 2.43 6.88 9.68", "Zr 4.05 8.51 9.82", "N 2.43 10.14 9.98", "Zr 4.05 11.81 10.33", "N 2.43 13.33 10.69", "Zr 2.43 0.11 10.89", "N 0.81 1.67 11.41", "Zr 2.43 3.24 11.67", "Zr 2.43 6.53 11.95", "N 0.81 4.86 11.96", "N 4.05 8.18 12.03", "Zr 2.43 9.75 12.19", "N 2.43 9.53 14.19", "N 2.43 6.45 14.26", "Zr 4.05 8.07 14.26", "Zr 0.81 4.81 14.31", "N 2.43 3.18 14.45", "Zr 0.81 1.61 14.96", "N 2.43 0.01 15.17", "Zr 2.43 13.24 15.66", "N 4.05 11.69 15.94", "Zr 2.43 10.14 16.16", "N 4.05 8.45 16.43", "Zr 2.43 6.77 16.58", "N 0.81 5.17 16.64", "Zr 2.43 3.61 16.90", "N 0.81 2.00 17.13", "Zr 2.43 0.43 17.50", "N 2.43 13.60 17.81", "Zr 4.05 12.01 18.20", "N 2.43 10.41 18.45", "Zr 4.05 8.78 18.63", "N 2.43 7.18 18.82", "Zr 0.81 5.57 18.96", "N 2.43 3.95 19.18", "Zr 0.81 2.34 19.42", "N 2.43 0.76 19.77", "Zr 2.43 13.95 20.10", "N 4.05 12.35 20.45", "Zr 2.43 10.75 20.70", "N 4.05 9.15 20.92", "Zr 2.43 7.54 21.07", "N 0.81 5.90 21.22", "Zr 2.43 4.29 21.47", "N 0.81 2.71 21.70", "Zr 2.43 1.11 22.02", "N 2.43 14.28 22.38", "Zr 4.05 12.68 22.70", "N 2.43 11.12 23.04", "Zr 4.05 9.52 23.22", "N 2.43 7.89 23.32", "Zr 0.81 6.26 23.46", "N 2.43 4.63 23.62", "Zr 0.81 2.96 23.97", "N 2.43 1.44 24.33", "Zr 2.43 14.66 24.53", "N 4.05 13.10 25.05", "Zr 2.43 11.53 25.31", "Zr 2.43 8.24 25.59", "N 4.05 9.91 25.60", "N 0.81 6.59 25.67", "Zr 2.43 5.02 25.82"]}, "notes_on_the_results": {"doubts": ["In r²SCAN, PBEsol and RPBE the cleaved cell is spin-polarised."]}, "run_times": ["search for the boundary's low forms, on the learned potential NEP89 (in LAMMPS) and the learned potential PET-MAD, 4 runs: 1,035 to 1,463 s each on 16 vCPUs (AMD EPYC, Intel Xeon).", "r²SCAN relaxation of the bulk, in our DFT code (2 atoms): 17 s on 16 vCPUs (AMD EPYC).", "r²SCAN relaxation of one form of the boundary, with single points of it and of the perfect crystal, in our DFT code, 5 runs (96 to 100 atoms): 353 to 1,204 s each on 16 vCPUs (AMD EPYC, Intel Xeon).", "r²SCAN relaxation of one form of the boundary, with single points of it and of the perfect crystal, in our DFT code (196 atoms): 748 s on 32 vCPUs (AMD EPYC).", "r²SCAN single points of the bicrystal and the perfect crystal, in our DFT code, 3 runs (96 to 100 atoms): 58 to 69 s each on one H100.", "search for the weakest cut, on the learned potential PET-MAD (100 atoms): 66 s on 16 vCPUs (Intel Xeon).", "r²SCAN relaxation and single point of the cleaved cell, in our DFT code, 2 runs (56 to 100 atoms): 81 to 219 s each on one H100.", "PBEsol relaxation of the bulk, in our DFT code (2 atoms): 16 s on 16 vCPUs (AMD EPYC).", "PBEsol single points of the bicrystal and the perfect crystal, in our DFT code (100 atoms): 27 s on one H100.", "PBEsol single point of the cleaved cell, in our DFT code (100 atoms): 54 s on one H100.", "RPBE relaxation of the bulk, in our DFT code (2 atoms): 15 s on 16 vCPUs (AMD EPYC).", "RPBE single points of the bicrystal and the perfect crystal, in our DFT code (100 atoms): 30 s on one H100.", "RPBE single point of the cleaved cell, in our DFT code (100 atoms): 74 s on one H100.", "search for the perfect crystal's weakest flat cut, on the learned potential PET-MAD (56 atoms): 28 s on 8 vCPUs (AMD EPYC)."]}